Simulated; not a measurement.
{"formula": "HfZrPt", "space_group": "Pnma", "property": "orbital make-up of the electronic states", "method": {"name": "r²SCAN, with Löwdin's projections of the states", "program": "our DFT code", "known_error": "In our tests on 61 crystals, our DFT code and VASP agreed within 0.05 eV on a centre and 1 point on a share nine times in ten, but another choice of orbitals often changes a share by 10 to 60% of itself, and typically moves a centre by 0.1 eV, or by 0.3 for an early metal's d and 0.7 for a metal's p."}, "notes": ["Our DFT code projects the states on free atoms' orbitals, made orthogonal by Löwdin's method, and our own script averages over energy, so counts and shares are approximate.", "A shell's centre is the mean energy of the middle 80% of its filled states, over all its element's atoms, and its marks are the means around their 10% and 90% points. Its count includes its share of the bonds, so a formally empty shell has one too.", "Energies are from the Fermi level, and states are counted down to −12 eV, or −17 for Hf 5d and Zr 4d. A shell may have gaps between its marks, so its centre is a mean and needn't be a level. Weight in a distant band can pull a mark far out, and the centre too.", "Densities of states are of both spins, and are converged to about 5%, except beside narrow peaks and in dips. Those at the Fermi level are averaged over about 0.1 eV, so beside a steep edge they take in its tail.", "The rest of the states lies in shells that aren't named, such as most elements' outer s, or in no orbital, as between the atoms. Most metals' empty p shells aren't projected on, so their neighbours' counts and shares take in part of that weight.", "These states are calculated without spin–orbit coupling, which would split Hf 5d and Pt 5d."], "caution": "The crystal's structure or ground state is in some doubt; see the notes after the results.", "values": {"filled_shells": {"Hf 5d": {"electrons_per_atom": 3.0, "centre_eV": -2.74, "lower_mark_eV": -5.2, "upper_mark_eV": -0.6}, "Zr 4d": {"electrons_per_atom": 3.0, "centre_eV": -2.26, "lower_mark_eV": -5.2, "upper_mark_eV": -0.4}, "Pt 5d": {"electrons_per_atom": 8.7, "centre_eV": -4.6, "lower_mark_eV": -5.2, "upper_mark_eV": -3.7}}, "states_at_the_fermi_level_per_eV_per_atom": 0.62, "mean_states_per_eV_per_atom_in_ranges_from_the_fermi_level": {"−1.5 to 0 eV": 0.74, "−0.3 to 0 eV": 0.35, "0 to 0.3 eV": 1.08, "0 to 1.5 eV": 1.12}, "shares_at_the_fermi_level_percent": {"Zr 4d": 58, "Hf 5d": 23, "Pt 5d": 10, "the rest": 9}, "states_at_the_fermi_level_per_eV_per_atom_of_its_element": {"Hf 5d": 0.43, "Zr 4d": 1.09, "Pt 5d": 0.19}}, "structure": {"cell": {"a": 6.734, "b": 4.528, "c": 8.097}, "sites": [["Hf", "4c", 0.1553, 0.25, 0.0821], ["Zr", "4c", 0.0122, 0.25, 0.6779], ["Pt", "4c", 0.2576, 0.25, 0.4086]], "relaxed_in": "r²SCAN", "starting_structure": "a guess, made by putting other elements into another crystal's structure, and relaxing or resizing it with learned potentials"}, "ground_state": {"method": "r²SCAN", "program": "our DFT code", "energy_above_hull_meV_per_atom": 0, "magnetic_order": "none"}, "notes_on_the_results": {"notes": ["Within 1.5 eV of the Fermi level the density of states, per eV and atom and averaged over about 0.1 eV, is highest (1.86) at +0.60 eV. It stays above half of that from +0.08 to +0.83 eV. Within 1.5 eV of the Fermi level it is lowest (0.31) at −0.20 eV.", "The remaining notes are on the crystal's structure and ground state.", "Learned potentials relaxed some other structures of this formula and put them higher, and DFT didn't calculate them, so one may still be lower."]}, "run_times": {"this_property": ["Our DFT code, r²SCAN single point with density of states (12 atoms, 240 k-points, 1,200-point k-mesh for the density of states): 58 s on 16 vCPUs (AMD EPYC)."]}}